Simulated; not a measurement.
{"series": "Adsorption of the compounds MF3 on a free monolayer of WS₂", "what_changes": "the central atom M", "about": "These values are gathered from the members' own records, and the series may have further members that aren't given here. A pair of members is compared in the methods that have both. The methods disagree on it if two put it in opposite orders, each by more than any stated margin, and it's otherwise too close to tell if one is within that margin. Signs are counted likewise. A percentage is null where the mean size is within the margin. Agreement between methods doesn't show that they're right.", "quantities": [{"quantity": "adsorption energy, in eV", "methods_and_checks": ["Plane-wave PAW DFT, with one adsorbate in a periodic slab's cell. A learned potential proposed the poses, r²SCAN+rVV10 relaxed the best, and the other functionals took its lowest structure, which they relaxed again on metals and left as it was elsewhere, so another form may be lower in them. Each value is for the lowest structure found in which the adsorbate stays whole, counted from the clean slab and the free adsorbate, and is negative for binding. A member that reacted in every start, or in effect in its lowest structure, is missing. Reactions weren't searched for and no barrier was calculated, so a member with no remark on a lower product may be only metastable too. Members can also differ in their cell, as each one's coverage shows, and unlike surfaces in their slab's thickness and in how fully they're ended."], "members": [{"member": "BF3", "note": "0.7 per nm²; no bond to the surface; its class is unchecked against measurements", "r²SCAN+rVV10": -0.26, "rev-vdW-DF2": -0.21, "RPBE-D3": -0.2, "HSE06-D3": -0.27, "ωB97M-V": -0.26}, {"member": "NF3", "note": "0.7 per nm²; no bond to the surface; its class is unchecked against measurements", "r²SCAN+rVV10": -0.18, "rev-vdW-DF2": -0.15, "RPBE-D3": -0.12, "HSE06-D3": -0.17, "ωB97M-V": -0.19}, {"member": "ClF3", "note": "0.7 per nm²; no bond to the surface; its class is unchecked against measurements", "r²SCAN+rVV10": -0.37, "rev-vdW-DF2": -0.39, "RPBE-D3": -0.34, "HSE06-D3": -0.33, "ωB97M-V": -0.21}], "agreement": {"margin": 0.05, "all methods": {"on_each_member's_sign": {"agree": 3, "disagree": 0}, "on_each_pair's_order": {"agree": 1, "disagree": 0, "too_close_to_tell": 2}}, "rev-vdW-DF2 against r²SCAN+rVV10": {"on_each_member's_sign": {"agree": 3, "disagree": 0}, "on_each_pair's_order": {"agree": 3, "disagree": 0}, "mean_difference": 0.02, "mean_absolute_difference_as_percent_of_the_mean_size": 12.3, "mean_absolute_difference_in_changes_between_members_as_percent_of_their_mean_size": 36.8}, "RPBE-D3 against r²SCAN+rVV10": {"on_each_member's_sign": {"agree": 3, "disagree": 0}, "on_each_pair's_order": {"agree": 3, "disagree": 0}, "mean_difference": 0.05, "mean_absolute_difference_as_percent_of_the_mean_size": 18.5, "mean_absolute_difference_in_changes_between_members_as_percent_of_their_mean_size": 15.8}, "HSE06-D3 against r²SCAN+rVV10": {"on_each_member's_sign": {"agree": 3, "disagree": 0}, "on_each_pair's_order": {"agree": 3, "disagree": 0}, "mean_difference": 0.0133, "mean_absolute_difference_as_percent_of_the_mean_size": 7.4, "mean_absolute_difference_in_changes_between_members_as_percent_of_their_mean_size": 26.3}, "ωB97M-V against r²SCAN+rVV10": {"on_each_member's_sign": {"agree": 3, "disagree": 0}, "on_each_pair's_order": {"agree": 1, "disagree": 0, "too_close_to_tell": 2}, "mean_difference": 0.05, "mean_absolute_difference_as_percent_of_the_mean_size": 21.0, "mean_absolute_difference_in_changes_between_members_as_percent_of_their_mean_size": 89.5}}}]}